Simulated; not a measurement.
{"material": "Pm-3m ZrIr₃(110) on Ia-3 La₂O₃(110)", "family": "metals on semiconductors and insulators", "design": {"substrate": "La2O3 Ia-3", "film": "ZrIr3", "fit": 1}, "method": "One abrupt interface between two stoichiometric slabs in vacuum, at 0 K, with the film strained to the substrate. Indices are on the axes of each space group's standard setting. Each crystal was relaxed beforehand in r²SCAN+rVV10 in VASP. The learned potential PET-MAD ranked its faces and endings, and with D3 chose the arrangement, and but for magnetic metals and some other magnets set the film's thinning and inner displacements and each slab's far face, which DFT holds as they are. r²SCAN+rVV10 in our DFT code (PAW, 480 eV, dipole correction) relaxed up to 6 Å on each side of the interface, and the same atoms of each slab alone, for up to three pairs of endings. The values are those of the pair with the highest work of separation less the cost of its two cuts, which is the potential's less what the bare slabs gain in DFT. Band edges are those of the unstrained bulk crystals in HSE06, plus any spin–orbit shift from r²SCAN in VASP, lined up by the atoms' potentials in each slab's middle, and followed to the interface along any field there.", "check_against_measurements": {"summary": "The barriers were compared with published measurements on 249 pairs, whatever face was measured and with a pair's two barriers related by its measured gap, and were 0.45 eV off for electrons and 0.53 for holes (root mean square), with the largest misses on wide gaps. Their differences between two substrates under one metal beat predicting none, though for electrons only narrowly without the gaps of over 5 eV, but those between two metals on one substrate didn't: they were 0.44 eV off against 0.38, though 70% of those measured at 0.2 eV or more had the right sign. The works were compared with those of 62 pairs, mostly from liquid drops on ceramics or glass and then raised by 28% (the median by which the solid metals' calculated surface energies exceed their liquids' measured surface tensions), and were 0.76 J/m² too high on average, most of all on nitrides, SiC and diamond, and their differences were worse than predicting none (1.04 against 0.54 J/m²). The dipole is unchecked. Where two metals' barriers were calculated to differ by 0.65 eV or more, the measured difference was typically a third of that, so a ranking of metals is the calculation's, and may not hold in real contacts. The 25 electron barriers that were calculated at 0.6 eV or less, with 1.5 eV or more for holes, were 0.5 eV too low on average. About a fifth of the library was added after this comparison: most of its magnets, ordered alloys and semimetals, every crystal of over 24 atoms, and those with Pr, Nd or a noble gas. Eleven electron barriers with those metals, seven of them Cr's, were then 0.77 eV off, or 0.43 without Cr on BN, which was 2.2 eV too low. Three more were stopped unfinished.", "properties": {"electron barrier": {"bar": "missed, with an error in a change of substrate of 0.63 eV, against a bar of 0.40 and 1.31 for predicting no change", "least_change_taken_as_resolved": "0.65 eV"}, "hole barrier": {"bar": "missed, with an error in a change of substrate of 0.80 eV, against a bar of 0.40 and 1.71 for predicting no change", "least_change_taken_as_resolved": "0.8 eV"}}, "failed": {"a barrier's change between two metals on one substrate": "an error of 0.44 eV, against a bar of 0.40 and 0.38 for predicting no change", "work of separation": "an error in a change of 1.04 J/m², against a bar of 0.45 and 0.54 for predicting no change"}}, "known_limit": "Against measurements of liquid metals on crystals with a gap, this method's works of separation did worse than predicting no change. They are those of ideal, clean faces, and can be many times the measured ones, above all on diamond, SiC and nitrides.", "warnings": ["Only those faces of La₂O₃ that have small cells were tried, so it may have one of lower energy.", "Nothing tests how far the two crystals would react in time, or whether this interface could be grown. Other faces, endings or oxygen contents can give very different values."], "substrate": {"formula": "La2O3", "space_group": "Ia-3", "lattice_lengths_A": [11.335, 11.335, 11.335], "face": "(110)", "cells_in_the_ending": 1, "outer_planes_before_relaxing": "LaO₃, La₃O₃ at 0.4 Å, La₃O₄ at 2.2 Å, LaO₂ at 2.5 Å", "on_the_relaxed_bare_face": "each element's outermost atom lies at a depth of 0.0 Å for O and 0.1 Å for La", "hse06_gap_eV": 4.91, "r2scan_rvv10_gap_without_spin_orbit_coupling_eV": 3.78, "spin_orbit_coupling_included": true, "bare_ionisation_energy_eV": 5.17, "bare_electron_affinity_eV": 0.26}, "film": {"formula": "ZrIr3", "space_group": "Pm-3m", "lattice_lengths_A": [3.943, 3.943, 3.943], "face": "(110)", "cells_in_the_ending": 1, "outer_planes_before_relaxing": "ZrIr, Ir₂ at 1.4 Å, ZrIr at 2.8 Å", "on_the_relaxed_bare_face": "each element's outermost atom lies at a depth of 0.0 Å for Zr and 0.1 Å for Ir", "note": "The lattice lengths are the unstrained crystal's, and the bare levels the strained film's.", "bare_work_function_eV": 3.94}, "fit": "4 cells of ZrIr₃(110) on 1 of La₂O₃(110), with [1-1-2] along [1-1-1], in 90.8 Å² and 180 atoms; the film is strained by +1.6% and +1.6% in the plane and −0.6% along its normal", "values": {"electron_barrier_eV": 1.25, "hole_barrier_eV": 3.66, "work_of_separation_J_per_m2": 2.19, "shortest_distance_across_A": 2.07, "interface_dipole_eV": 2.43}, "standard_errors": {"work_of_separation_J_per_m2": 0.01, "electron_barrier_eV": 0.34, "hole_barrier_eV": 0.34, "interface_dipole_eV": 0.11, "shortest_distance_across_A": 0.02}, "definitions": {"electron_barrier_eV": "The substrate's conduction edge less the Fermi level.", "hole_barrier_eV": "The Fermi level less the substrate's valence edge.", "work_of_separation_J_per_m2": "The energy to part the interface into two relaxed slabs, with the film still strained.", "shortest_distance_across_A": "The shortest distance between an atom of the substrate and one of the film.", "interface_dipole_eV": "How far joining raises the film's levels against the substrate's, from where a common vacuum level puts them.", "standard_errors": "Rough allowances for tied endings, a field in a slab, charge in r²SCAN's bands or a semimetal's gap on the k-mesh. They aren't statistical, and leave out the method's own error."}, "search": ["the learned potential PET-MAD, with D3's dispersion, relaxed 32 placings of 4 pairs of endings, and has a work of separation of 2.45 J/m² for this one", "La₂O₃ ends, before relaxing and in one cell of its face, in LaO₃, La₃O₃ at 0.4 Å, La₃O₄ at 2.2 Å, LaO₂ at 2.5 Å", "ZrIr₃ ends, before relaxing and in one cell of its face, in ZrIr, Ir₂ at 1.4 Å, ZrIr at 2.8 Å"], "other_endings": ["in the same DFT with La₂O₃ ending in La₃O₄, LaO₂ at 0.4 Å, LaO₃ at 2.0 Å, La₃O₃ at 2.4 Å and ZrIr₃ ending in Ir₂, ZrIr at 1.4 Å, Ir₂ at 2.8 Å, which ranks 0.01 J/m² behind: electron barrier 1.94 eV, hole barrier 2.97 eV, dipole +2.66 eV and work of separation 2.17 J/m², with a bare ionisation energy of 5.04 eV for La₂O₃, a bare work function of 4.72 eV for ZrIr₃ and Ir–O nearest across (its joined cell's furthest atom, of O, moved 0.20 Å)", "in the same DFT with La₂O₃ ending in La₃O₄, LaO₂ at 0.4 Å, LaO₃ at 2.0 Å, La₃O₃ at 2.4 Å, which ranks 0.03 J/m² behind: electron barrier 1.33 eV, hole barrier 3.58 eV, dipole +2.48 eV and work of separation 2.16 J/m², with a bare ionisation energy of 5.04 eV for La₂O₃ and Zr–O nearest across (its joined cell's furthest atom, of Ir, moved 0.36 Å)", "another pair of endings ties with the first, in this ranking or in the potential's alone, so its values could have come first"], "bonding": "shortest distance across 2.07 Å (Zr–O, the film's atom first); contacts within 1.17 times their covalent radii and 0.7 Å of both atoms' shortest: Zr–O 6.6 per nm² at 2.07–2.27 Å, Ir–O 2.2 per nm² at 2.21–2.25 Å, Ir–La 9.9 per nm² at 2.89–3.59 Å", "structure": {"cell_A": [[9.816, 0.0, 0.0], [-3.272, 9.255, 0.0], [0.0, 0.0, 46.08]], "symbols": "La O O O La La O O O La O La O O La La O O La O La O O O La La O O O La O La O O La La O O La O La O O O La La O O O La O La O O La La O O La O La O O O La La O O O La O La O O La La O O La O La O O O La La O O O La O La O O La La O O La O Ir Ir Zr Ir Ir Ir Zr Ir Ir Ir Zr Ir Ir Ir Zr Ir Ir Ir Zr Ir Ir Ir Zr Ir Ir Ir Zr Ir Ir Ir Zr Ir Ir Ir Zr Ir Ir Ir Zr Ir Ir Ir Zr Ir Ir Ir Zr Ir Ir Ir Zr Ir Ir Ir Zr Ir Ir Ir Zr Ir Ir Ir Zr Ir Ir Ir Zr Ir Ir Ir Zr Ir Ir Ir Zr Ir Ir Ir Zr Ir", "substrate_atoms": 100, "positions_from_the_learned_potential_A": [[1.87, 5.61, 6.89], [5.87, 8.56, 6.98], [5.57, 0.93, 6.94], [4.21, 5.54, 7.07], [4.71, 3.2, 7.13], [-1.84, 7.83, 7.09], [6.94, 3.51, 7.38], [2.18, 3.46, 7.29], [-0.43, 5.98, 7.18], [7.86, 1.27, 7.29], [-0.83, 9.18, 8.6], [4.75, 7.07, 8.68], [2.24, 6.88, 8.77], [-0.58, 2.4, 8.91], [-1.57, 4.6, 8.91], [1.6, 9.25, 8.96], [7.16, 6.83, 9.01], [4.27, 2.35, 9.24], [1.77, 2.19, 9.22], [7.27, 0.12, 9.25], [-1.45, 7.96, 10.8], [7.11, 3.47, 10.83], [4.34, 5.98, 10.82], [-0.54, 5.66, 10.94], [1.82, 6.04, 11.0], [8.34, 1.43, 11.0], [2.22, 3.69, 11.07], [0.87, 8.36, 11.13], [0.89, 0.88, 11.15], [4.74, 3.62, 11.21], [4.17, 9.25, 12.68], [7.99, 4.76, 12.75], [-2.49, 7.17, 12.77], [4.06, 2.02, 12.89], [4.91, 6.94, 12.98], [1.64, 2.31, 12.98], [-0.78, 2.61, 13.07], [2.49, 6.72, 13.19], [1.82, 9.12, 13.21], [5.65, 4.64, 13.28], [8.37, 1.02, 14.75], [2.38, 3.73, 14.82], [-0.9, 5.52, 14.84], [1.04, 0.95, 14.91], [-1.82, 7.83, 14.98], [4.72, 3.21, 14.98], [0.55, 8.24, 15.05], [5.5, 7.94, 15.12], [5.99, 1.17, 15.14], [1.45, 5.92, 15.21], [5.76, 4.56, 16.69], [1.45, 2.45, 16.76], [8.77, 2.27, 16.77], [2.72, 7.07, 16.9], [4.91, 0.0, 16.99], [-1.64, 4.63, 16.99], [3.82, 2.18, 17.07], [-2.23, 6.98, 17.2], [5.09, 6.81, 17.21], [0.78, 4.7, 17.29], [5.09, 3.34, 18.76], [0.55, 8.09, 18.83], [1.04, 1.32, 18.85], [5.99, 1.01, 18.92], [8.37, 1.42, 18.99], [1.82, 6.05, 18.99], [5.5, 8.3, 19.06], [7.44, 3.73, 19.13], [4.17, 5.53, 19.15], [-1.82, 8.23, 19.22], [0.89, 4.63, 20.69], [4.72, 0.13, 20.76], [4.04, 2.52, 20.73], [7.32, 6.66, 20.91], [1.64, 2.32, 20.95], [4.9, 6.96, 20.98], [2.49, 7.25, 21.09], [9.04, 2.07, 21.21], [-1.44, 4.52, 21.18], [2.37, 0.01, 21.33], [1.81, 5.67, 22.77], [5.65, 8.31, 22.91], [5.61, 0.9, 22.87], [4.31, 5.63, 22.92], [4.8, 3.31, 22.85], [-1.81, 7.85, 23.0], [7.18, 3.61, 23.05], [2.24, 3.32, 23.07], [-0.56, 5.83, 23.13], [7.96, 1.23, 23.15], [-0.94, 9.13, 24.82], [4.78, 7.03, 24.84], [2.09, 6.71, 24.89], [-0.68, 2.16, 24.96], [-1.53, 4.62, 24.95], [4.84, 0.09, 25.06], [7.25, 6.9, 25.21], [4.47, 2.71, 25.03], [1.8, 2.26, 25.12], [7.31, 0.1, 25.32], [5.81, 1.28, 39.19], [0.94, 8.28, 39.19], [1.74, 5.94, 38.0], [3.37, 8.25, 38.0], [0.91, 8.23, 36.58], [5.84, 1.33, 36.58], [3.37, 8.25, 35.21], [1.73, 5.94, 35.2], [5.82, 1.31, 33.82], [0.92, 8.25, 33.82], [1.73, 5.94, 32.44], [3.37, 8.25, 32.44], [0.91, 8.23, 31.04], [5.85, 1.32, 31.06], [3.38, 8.24, 29.76], [1.73, 5.92, 29.66], [5.84, 1.32, 28.29], [0.94, 8.19, 28.26], [1.76, 6.01, 26.82], [3.4, 8.26, 27.13], [5.81, 8.22, 39.19], [4.21, 5.97, 39.19], [5.01, 3.63, 38.0], [6.65, 5.94, 38.0], [4.18, 5.92, 36.58], [5.84, 8.27, 36.58], [6.64, 5.94, 35.21], [5.01, 3.62, 35.2], [5.82, 8.25, 33.82], [4.19, 5.94, 33.82], [5.01, 3.62, 32.44], [6.64, 5.94, 32.44], [4.19, 5.92, 31.03], [5.84, 8.26, 31.03], [6.66, 5.95, 29.69], [5.01, 3.63, 29.66], [5.86, 8.25, 28.23], [4.17, 5.93, 28.24], [4.92, 3.49, 26.88], [6.53, 5.83, 26.96], [2.54, 3.59, 39.19], [0.94, 1.34, 39.19], [-1.53, 8.25, 38.0], [3.37, 1.31, 38.0], [0.91, 1.29, 36.58], [2.56, 3.64, 36.58], [3.37, 1.31, 35.21], [-1.54, 8.25, 35.2], [2.55, 3.62, 33.82], [0.92, 1.31, 33.82], [-1.54, 8.25, 32.44], [3.37, 1.31, 32.44], [0.9, 1.3, 31.04], [2.55, 3.64, 31.05], [3.38, 1.34, 29.82], [-1.53, 8.25, 29.6], [2.55, 3.65, 28.25], [0.88, 1.28, 28.25], [-1.6, 8.17, 26.74], [3.33, 1.2, 27.3], [-0.73, 5.91, 39.19], [7.49, 3.65, 39.19], [8.28, 1.31, 38.0], [0.1, 3.62, 38.0], [7.45, 3.61, 36.58], [-0.71, 5.95, 36.58], [0.1, 3.63, 35.21], [8.28, 1.31, 35.2], [-0.72, 5.94, 33.82], [7.46, 3.62, 33.82], [8.28, 1.31, 32.44], [0.1, 3.62, 32.44], [7.45, 3.61, 31.03], [-0.72, 5.95, 31.03], [0.08, 3.62, 29.73], [8.28, 1.31, 29.63], [-0.71, 5.96, 28.21], [7.41, 3.62, 28.21], [8.33, 1.33, 26.81], [0.16, 3.72, 27.09]], "relaxed_positions_A": [[1.87, 5.61, 6.89], [5.87, 8.56, 6.98], [5.57, 0.93, 6.94], [4.21, 5.54, 7.07], [4.71, 3.2, 7.13], [-1.84, 7.83, 7.09], [6.94, 3.51, 7.38], [2.18, 3.46, 7.29], [-0.43, 5.98, 7.18], [7.86, 1.27, 7.29], [-0.83, 9.18, 8.6], [4.75, 7.07, 8.68], [2.24, 6.88, 8.77], [-0.58, 2.4, 8.91], [-1.57, 4.6, 8.91], [1.6, 9.25, 8.96], [7.16, 6.83, 9.01], [4.27, 2.35, 9.24], [1.77, 2.19, 9.22], [7.27, 0.12, 9.25], [-1.45, 7.96, 10.8], [7.11, 3.47, 10.83], [4.34, 5.98, 10.82], [-0.54, 5.66, 10.94], [1.82, 6.04, 11.0], [8.34, 1.43, 11.0], [2.22, 3.69, 11.07], [0.87, 8.36, 11.13], [0.89, 0.88, 11.15], [4.74, 3.62, 11.21], [4.17, 9.25, 12.68], [7.99, 4.76, 12.75], [-2.49, 7.17, 12.77], [4.06, 2.02, 12.89], [4.91, 6.94, 12.98], [1.64, 2.31, 12.98], [-0.78, 2.61, 13.07], [2.49, 6.72, 13.19], [1.82, 9.12, 13.21], [5.65, 4.64, 13.28], [8.37, 1.02, 14.75], [2.38, 3.73, 14.82], [-0.9, 5.52, 14.84], [1.04, 0.95, 14.91], [-1.82, 7.83, 14.98], [4.72, 3.21, 14.98], [0.55, 8.24, 15.05], [5.5, 7.94, 15.12], [5.99, 1.17, 15.14], [1.45, 5.92, 15.21], [5.76, 4.56, 16.69], [1.45, 2.45, 16.76], [8.77, 2.27, 16.77], [2.72, 7.07, 16.9], [4.91, 0.0, 16.99], [-1.64, 4.63, 16.99], [3.82, 2.18, 17.07], [-2.23, 6.98, 17.2], [5.09, 6.81, 17.21], [0.78, 4.7, 17.29], [5.09, 3.34, 18.76], [0.55, 8.09, 18.83], [1.04, 1.32, 18.85], [5.99, 1.01, 18.92], [8.37, 1.42, 18.99], [1.82, 6.05, 18.99], [5.5, 8.3, 19.06], [7.44, 3.73, 19.13], [4.17, 5.53, 19.15], [-1.82, 8.23, 19.22], [0.9, 4.62, 20.69], [4.71, 0.13, 20.77], [4.04, 2.52, 20.73], [7.32, 6.66, 20.91], [1.63, 2.32, 20.98], [4.9, 6.96, 21.0], [2.49, 7.25, 21.09], [9.03, 2.06, 21.21], [-1.43, 4.51, 21.2], [2.37, 0.0, 21.34], [1.82, 5.66, 22.79], [5.66, 8.31, 22.92], [5.6, 0.89, 22.89], [4.31, 5.63, 22.92], [4.78, 3.3, 22.9], [-1.81, 7.84, 23.04], [7.17, 3.6, 23.05], [2.23, 3.33, 23.09], [-0.56, 5.81, 23.12], [7.94, 1.24, 23.2], [-0.92, 9.13, 24.85], [4.78, 7.04, 24.83], [2.12, 6.71, 24.93], [-0.69, 2.18, 24.98], [-1.55, 4.61, 24.97], [4.85, 0.1, 25.1], [7.27, 6.88, 25.24], [4.43, 2.68, 25.06], [1.8, 2.26, 25.16], [7.3, 0.09, 25.34], [5.82, 1.29, 39.25], [0.95, 8.29, 39.24], [1.75, 5.95, 38.06], [3.38, 8.26, 38.06], [0.91, 8.24, 36.63], [5.84, 1.34, 36.63], [3.38, 8.26, 35.26], [1.74, 5.95, 35.25], [5.83, 1.32, 33.87], [0.92, 8.26, 33.88], [1.74, 5.95, 32.49], [3.38, 8.26, 32.49], [0.91, 8.25, 31.11], [5.85, 1.33, 31.12], [3.39, 8.26, 29.81], [1.73, 5.93, 29.7], [5.84, 1.32, 28.33], [0.94, 8.17, 28.3], [1.75, 6.0, 26.87], [3.41, 8.23, 27.19], [5.82, 8.23, 39.25], [4.22, 5.98, 39.24], [5.02, 3.64, 38.06], [6.65, 5.95, 38.06], [4.19, 5.93, 36.63], [5.84, 8.28, 36.63], [6.65, 5.95, 35.26], [5.01, 3.63, 35.25], [5.83, 8.26, 33.87], [4.2, 5.95, 33.88], [5.01, 3.63, 32.49], [6.65, 5.95, 32.49], [4.2, 5.94, 31.1], [5.84, 8.26, 31.1], [6.67, 5.95, 29.76], [5.01, 3.63, 29.7], [5.86, 8.25, 28.29], [4.19, 5.94, 28.3], [4.9, 3.46, 26.92], [6.49, 5.84, 27.03], [2.55, 3.61, 39.25], [0.95, 1.35, 39.24], [-1.53, 8.26, 38.06], [3.38, 1.32, 38.06], [0.91, 1.3, 36.63], [2.57, 3.65, 36.63], [3.38, 1.32, 35.26], [-1.53, 8.26, 35.25], [2.56, 3.63, 33.87], [0.92, 1.32, 33.88], [-1.53, 8.26, 32.49], [3.38, 1.32, 32.49], [0.91, 1.31, 31.11], [2.56, 3.65, 31.11], [3.37, 1.34, 29.87], [-1.53, 8.26, 29.64], [2.56, 3.67, 28.28], [0.86, 1.28, 28.28], [-1.59, 8.17, 26.78], [3.32, 1.2, 27.38], [-0.73, 5.92, 39.25], [7.49, 3.66, 39.24], [8.29, 1.32, 38.06], [0.11, 3.63, 38.06], [7.46, 3.62, 36.63], [-0.7, 5.97, 36.63], [0.11, 3.64, 35.26], [8.29, 1.32, 35.25], [-0.71, 5.95, 33.87], [7.47, 3.63, 33.88], [8.29, 1.32, 32.49], [0.1, 3.63, 32.49], [7.47, 3.63, 31.1], [-0.71, 5.96, 31.1], [0.09, 3.62, 29.79], [8.28, 1.33, 29.66], [-0.72, 5.96, 28.26], [7.41, 3.62, 28.24], [8.31, 1.32, 26.85], [0.11, 3.71, 27.17]], "largest_force_eV_per_A": 0.04}, "run_times": ["structure search with the learned potential PET-MAD and D3 (180 atoms): 368 s on 16 vCPUs (AMD EPYC).", "r²SCAN+rVV10 potentials and edges of a bulk crystal in our DFT code (40 atoms): 14 s on 16 vCPUs (AMD EPYC).", "HSE06 band edges of a bulk crystal in our DFT code (40 atoms): 18 s on 60 vCPUs (AMD EPYC).", "r²SCAN+rVV10 relaxation of a slab in our DFT code, 7 runs (80 to 180 atoms): 92 to 1,343 s each on 16 vCPUs (Intel Xeon).", "r²SCAN+rVV10 single point of a slab in our DFT code, 3 runs (180 atoms): 238 to 366 s each on 60 vCPUs (AMD EPYC).", "r²SCAN+rVV10 single point of a slab in our DFT code, 4 runs (80 to 100 atoms): 120 to 308 s each on 16 vCPUs (Intel Xeon)."]}